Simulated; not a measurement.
{"formula": "Sc7InS5", "space_group": "Cmcm", "property": "Bader charges", "method": {"name": "r²SCAN, with Bader's analysis of the density", "program": "our DFT code", "known_error": "In our tests on over 100 crystals, our DFT code's and VASP's mean charges of an element differed by 0.01 e in the median, and by about 0.3 e at most, in perchlorates, where our DFT code's match a calculation with all the electrons."}, "notes": ["Sites are numbered by element in the order of the structure's list, and are given only where an element's atoms differ by 0.05 e or more.", "A Bader charge is not an oxidation state: in a salt it's usually smaller, and in an alloy it also counts how the atoms share the space.", "Our own script averages the atoms' charges, and gives any maximum of the density on a bond between two like atoms of a non-metal or metalloid to those atoms.", "Electrons between the atoms, as in an electride, count as an atom's unless the density has a maximum there."], "structure": {"cell": {"a": 3.684, "b": 12.287, "c": 22.036}, "sites": [["Sc", "4c", 0, 0.4935, 0.25], ["Sc", "8f", 0, 0.092, 0.6105], ["Sc", "8f", 0, 0.1755, 0.1722], ["Sc", "8f", 0, 0.3617, 0.5351], ["In", "4c", 0, 0.8062, 0.25], ["S", "4a", 0, 0, 0], ["S", "8f", 0, 0.2742, 0.0711], ["S", "8f", 0, 0.4547, 0.639]], "relaxed_in": "r²SCAN", "starting_structure": "a guess, made by putting other elements into another crystal's structure, and relaxing or resizing it with learned potentials"}, "values": {"mean_charges_e": {"Sc": 1.47, "In": -2.01, "S": -1.66}, "charges_of_unlike_sites_e": {"Sc1": 1.3, "Sc2": 1.59, "Sc3": 1.28, "Sc4": 1.64, "S1": -1.56, "S2": -1.66, "S3": -1.71}, "mean_basin_volumes_Å3": {"Sc": 12.4, "In": 39.0, "S": 24.8}}, "ground_state": {"method": "r²SCAN", "program": "our DFT code", "energy_above_hull_meV_per_atom": 6, "magnetic_order": "none"}, "run_times": {"this_property": ["Our DFT code, r²SCAN single point with Bader charges (26 atoms, 216 k-points): 24 s on 16 vCPUs (AMD EPYC)."]}}